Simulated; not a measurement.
{"material": "R-3c Al₂O₃(01-12) on P6₃mc AlN(10-10)", "family": "junctions of semiconductors and insulators", "design": {"substrate": "AlN", "film": "Al2O3", "fit": 1}, "method": "One abrupt interface between two stoichiometric slabs in vacuum, at 0 K, with the film strained to the substrate. Indices are on the axes of each space group's standard setting. Each crystal was relaxed beforehand in r²SCAN+rVV10 in VASP. The learned potential PET-MAD ranked its faces and endings, and with D3 chose the arrangement, and but for magnetic metals and some other magnets set the film's thinning and inner displacements and each slab's far face, which DFT holds as they are. r²SCAN+rVV10 in our DFT code (PAW, 480 eV, dipole correction) relaxed up to 6 Å on each side of the interface, and the same atoms of each slab alone, for up to three pairs of endings. The values are those of the pair with the highest work of separation less the cost of its two cuts, which is the potential's less what the bare slabs gain in DFT. Band edges are those of the unstrained bulk crystals in HSE06, plus any spin–orbit shift from r²SCAN in VASP, lined up by the atoms' potentials in each slab's middle, and followed to the interface along any field there.", "check_against_measurements": {"summary": "The valence offsets were compared with published measurements on 103 pairs, whatever face was measured, and the conduction offsets on 40, many of them derived from measured gaps. They were 0.91 and 0.93 eV off (root mean square). Half of the valence offsets were within 0.38 eV, but 19 missed by over 1 eV, and the worst by 3.9 eV. Sorted afterwards, those with a face that is said to be made neutral by a partly filled plane, or with a warning of a field, did no better than predicting no change, and those with a gap of over 6 eV were about 1.2 eV off. The work and the dipole are unchecked. About a fifth of the library was added after this comparison: most of its magnets, ordered alloys and semimetals, every crystal of over 24 atoms, and those with Pr, Nd or a noble gas.", "properties": {"valence offset": {"bar": "missed, with a mean error in a change of 0.92 eV, against a bar of 0.35 and 1.76 for predicting no change", "least_change_taken_as_resolved": "0.95 eV"}, "conduction offset": {"bar": "missed, with a mean error in a change of 0.70 eV, against a bar of 0.35 and 1.42 for predicting no change", "least_change_taken_as_resolved": "0.95 eV"}}}, "known_limit": "Our DFT code often warns that a k-mesh, which is shifted off Γ, lacks the crystal's symmetry. For 107 bulk crystals with that warning, the HSE06 gaps were within 0.1 eV of VASP's. Its effect on the slabs is untested.", "warnings": ["Nothing tests how far the two crystals would react in time, or whether this interface could be grown. Other faces, endings or oxygen contents can give very different values."], "substrate": {"formula": "AlN", "space_group": "P6_3mc", "lattice_lengths_A": [3.102, 3.102, 4.972], "face": "(10-10)", "cells_in_the_ending": 1, "outer_planes_before_relaxing": "AlN, AlN at 0.9 Å, AlN at 2.7 Å", "on_the_relaxed_bare_face": "each element's outermost atom lies at a depth of 0.0 Å for N and 0.2 Å for Al", "hse06_gap_eV": 5.64, "r2scan_rvv10_gap_without_spin_orbit_coupling_eV": 4.88, "spin_orbit_coupling_included": false, "bare_ionisation_energy_eV": 6.85, "bare_electron_affinity_eV": 1.21}, "film": {"formula": "Al2O3", "space_group": "R-3c", "lattice_lengths_A": [4.749, 4.749, 12.952], "face": "(01-12)", "cells_in_the_ending": 1, "outer_planes_before_relaxing": "O₂, Al₂ at 0.4 Å, O₂ at 1.1 Å, Al₂ at 1.8 Å", "on_the_relaxed_bare_face": "each element's outermost atom lies at a depth of 0.0 Å for O and 0.4 Å for Al", "note": "The lattice lengths are the unstrained crystal's, and the bare levels the strained film's.", "hse06_gap_eV": 8.2, "r2scan_rvv10_gap_without_spin_orbit_coupling_eV": 7.18, "spin_orbit_coupling_included": false, "bare_ionisation_energy_eV": 8.19, "bare_electron_affinity_eV": -0.0}, "fit": "2 cells of Al₂O₃(01-12) on 3 of AlN(10-10), with [01-1-1] along [0001], in 46.3 Å² and 184 atoms; the film is strained by −2.0% and −2.8% in the plane and +2.1% along its normal", "values": {"valence_offset_eV": -1.45, "conduction_offset_eV": 1.1, "work_of_separation_J_per_m2": 1.6, "shortest_distance_across_A": 1.85, "interface_dipole_eV": -0.12, "alignment": "straddling (type I), with the lower conduction edge in AlN and the higher valence edge in AlN"}, "standard_errors": {}, "definitions": {"valence_offset_eV": "The film's valence edge less the substrate's.", "conduction_offset_eV": "The film's conduction edge less the substrate's.", "work_of_separation_J_per_m2": "The energy to part the interface into two relaxed slabs, with the film still strained.", "shortest_distance_across_A": "The shortest distance between an atom of the substrate and one of the film.", "interface_dipole_eV": "How far joining raises the film's levels against the substrate's, from where a common vacuum level puts them."}, "search": ["the learned potential PET-MAD, with D3's dispersion, relaxed 32 placings, and has a work of separation of 1.73 J/m² for this one", "AlN ends, before relaxing and in one cell of its face, in AlN, AlN at 0.9 Å, AlN at 2.7 Å", "Al₂O₃ ends, before relaxing and in one cell of its face, in O₂, Al₂ at 0.4 Å, O₂ at 1.1 Å, Al₂ at 1.8 Å"], "other_endings": [], "bonding": "shortest distance across 1.85 Å (O–Al, the film's atom first); contacts within 1.17 times their covalent radii and 0.7 Å of both atoms' shortest: O–Al 4.3 per nm² at 1.85–1.89 Å, Al–N 4.3 per nm² at 1.98–2.05 Å", "structure": {"cell_A": [[0.0, 4.972, 0.0], [-9.305, 0.0, 0.0], [0.0, 0.0, 50.4]], "symbols": "Al N Al N Al N Al N Al N Al N Al N Al N Al N Al N Al N Al N Al N Al N Al N Al N Al N Al N Al N Al N Al N Al N Al N Al N Al N Al N Al N Al N Al N Al N Al N Al N Al N Al N Al N Al N Al N Al N Al N Al N Al N Al N O O Al Al O O Al Al O O O O Al Al O O Al Al O O O O Al Al O O Al Al O O O O Al Al O O Al Al O O O O Al Al O O Al Al O O O O Al Al O O Al Al O O O O Al Al O O Al Al O O O O Al Al O O Al Al O O O O Al Al O O Al Al O O O O Al Al O O Al Al O O", "substrate_atoms": 84, "positions_from_the_learned_potential_A": [[-3.1, 4.84, 7.79], [-3.1, 3.09, 7.59], [-4.65, 2.5, 8.36], [-4.65, 0.6, 8.42], [-4.65, 4.95, 10.26], [-4.65, 3.06, 10.23], [-6.2, 2.49, 11.11], [-6.2, 0.59, 11.12], [-3.1, 4.96, 12.91], [-3.1, 3.07, 12.91], [-4.65, 2.48, 13.8], [-4.65, 0.58, 13.8], [-4.65, 4.96, 15.6], [-4.65, 3.07, 15.6], [-6.2, 2.48, 16.49], [-6.2, 0.58, 16.49], [-3.1, 4.96, 18.28], [-3.1, 3.07, 18.28], [-4.65, 2.48, 19.18], [-4.65, 0.58, 19.18], [-4.67, 0.0, 20.96], [-4.68, 3.07, 20.97], [-6.2, 2.46, 21.91], [-6.25, 0.58, 21.83], [-3.12, 4.96, 23.51], [-3.07, 3.1, 23.49], [-4.52, 2.36, 24.41], [-4.62, 0.62, 24.16], [-0.0, 4.84, 7.79], [-0.0, 3.09, 7.59], [-1.55, 2.5, 8.36], [-1.55, 0.6, 8.42], [-1.55, 4.95, 10.26], [-1.55, 3.06, 10.23], [-3.1, 2.49, 11.11], [-3.1, 0.59, 11.12], [-0.0, 4.96, 12.91], [-0.0, 3.07, 12.91], [-1.55, 2.48, 13.8], [-1.55, 0.58, 13.8], [-1.55, 4.96, 15.6], [-1.55, 3.07, 15.6], [-3.1, 2.48, 16.49], [-3.1, 0.58, 16.49], [-0.0, 4.96, 18.28], [-0.0, 3.07, 18.28], [-1.55, 2.48, 19.18], [-1.55, 0.58, 19.18], [-1.51, 4.97, 20.96], [-1.51, 3.07, 20.96], [-3.11, 2.46, 21.74], [-3.06, 0.59, 21.75], [-0.0, 0.02, 23.89], [-0.01, 3.09, 23.74], [-1.61, 2.36, 24.18], [-1.72, 0.62, 24.66], [-6.21, 4.84, 7.79], [-6.2, 3.09, 7.59], [-7.75, 2.5, 8.36], [-7.76, 0.6, 8.42], [-7.76, 4.95, 10.26], [-7.76, 3.06, 10.23], [-0.0, 2.49, 11.11], [-0.0, 0.59, 11.12], [-6.2, 4.96, 12.91], [-6.2, 3.07, 12.91], [-7.75, 2.48, 13.8], [-7.75, 0.58, 13.8], [-7.75, 4.96, 15.6], [-7.75, 3.07, 15.6], [-9.3, 2.48, 16.49], [-9.3, 0.58, 16.49], [-6.2, 4.96, 18.28], [-6.2, 3.07, 18.28], [-7.75, 2.48, 19.18], [-7.75, 0.58, 19.18], [-7.78, 4.97, 20.99], [-7.75, 3.07, 21.0], [-9.28, 2.48, 21.87], [-0.02, 0.58, 21.99], [-6.18, 4.96, 23.64], [-6.19, 3.07, 23.78], [-7.76, 2.45, 24.57], [-7.65, 0.59, 24.61], [-3.52, 2.66, 42.81], [-4.38, 0.17, 42.81], [-4.99, 1.8, 42.4], [-2.91, 4.29, 42.4], [-1.88, 0.75, 41.85], [-1.36, 3.24, 41.85], [-2.77, 2.15, 41.05], [-0.48, 4.64, 41.05], [-4.4, 1.42, 40.63], [-3.5, 3.91, 40.63], [-1.18, 4.71, 39.32], [-2.07, 2.23, 39.32], [-2.79, 3.96, 38.95], [-5.11, 1.47, 38.95], [-4.22, 2.88, 38.21], [-3.69, 0.39, 38.21], [-0.45, 4.29, 37.46], [-2.79, 1.8, 37.46], [-2.07, 3.53, 37.12], [-1.17, 1.05, 37.12], [-3.5, 1.88, 35.75], [-4.4, 4.37, 35.75], [-5.12, 1.13, 35.4], [-2.78, 3.61, 35.41], [-1.89, 0.05, 34.66], [-1.36, 2.54, 34.66], [-2.78, 1.46, 33.92], [-0.47, 3.95, 33.92], [-4.4, 0.7, 33.57], [-3.5, 3.19, 33.57], [-1.17, 4.03, 32.21], [-2.07, 1.54, 32.21], [-2.79, 3.27, 31.86], [-5.11, 0.78, 31.86], [-4.22, 2.2, 31.15], [-3.69, 4.68, 31.13], [-0.44, 3.6, 30.39], [-2.81, 1.11, 30.39], [-2.05, 2.84, 30.04], [-1.18, 0.36, 30.0], [-3.52, 1.26, 28.73], [-4.4, 3.62, 28.71], [-5.07, 0.49, 28.25], [-2.76, 2.89, 28.38], [-1.95, 4.27, 27.5], [-1.47, 1.84, 27.4], [-2.75, 0.68, 26.4], [-0.41, 3.29, 27.02], [-4.33, 4.89, 26.66], [-3.73, 2.4, 26.12], [-8.17, 2.66, 42.81], [-9.04, 0.17, 42.81], [-0.34, 1.8, 42.4], [-7.56, 4.29, 42.4], [-6.54, 0.75, 41.85], [-6.02, 3.24, 41.85], [-7.42, 2.15, 41.05], [-5.13, 4.64, 41.05], [-9.05, 1.42, 40.63], [-8.15, 3.91, 40.63], [-5.83, 4.71, 39.32], [-6.72, 2.23, 39.32], [-7.44, 3.96, 38.95], [-0.46, 1.47, 38.95], [-8.87, 2.88, 38.21], [-8.34, 0.39, 38.21], [-5.11, 4.29, 37.46], [-7.45, 1.8, 37.46], [-6.73, 3.53, 37.12], [-5.83, 1.05, 37.12], [-8.15, 1.88, 35.75], [-9.05, 4.37, 35.75], [-0.47, 1.13, 35.4], [-7.43, 3.61, 35.41], [-6.54, 0.05, 34.66], [-6.01, 2.54, 34.66], [-7.43, 1.46, 33.92], [-5.12, 3.95, 33.92], [-9.05, 0.7, 33.57], [-8.15, 3.19, 33.57], [-5.83, 4.03, 32.21], [-6.73, 1.54, 32.21], [-7.45, 3.27, 31.86], [-0.46, 0.78, 31.86], [-8.86, 2.19, 31.13], [-8.34, 4.68, 31.12], [-5.12, 3.6, 30.38], [-7.45, 1.11, 30.34], [-6.72, 2.83, 30.0], [-5.83, 0.35, 29.98], [-8.19, 1.2, 28.66], [-9.06, 3.61, 28.71], [-0.5, 0.46, 28.27], [-7.41, 2.86, 28.27], [-6.56, 4.28, 27.44], [-6.06, 1.82, 27.41], [-7.53, 0.65, 26.57], [-5.03, 3.3, 27.0], [-9.13, 4.9, 26.63], [-8.23, 2.47, 26.37]], "relaxed_positions_A": [[-3.1, 4.84, 7.79], [-3.1, 3.09, 7.59], [-4.65, 2.5, 8.36], [-4.65, 0.6, 8.42], [-4.65, 4.95, 10.26], [-4.65, 3.06, 10.23], [-6.2, 2.49, 11.11], [-6.2, 0.59, 11.12], [-3.1, 4.96, 12.91], [-3.1, 3.07, 12.91], [-4.65, 2.48, 13.8], [-4.65, 0.58, 13.8], [-4.65, 4.96, 15.6], [-4.65, 3.07, 15.6], [-6.2, 2.48, 16.49], [-6.2, 0.58, 16.49], [-3.1, 4.96, 18.28], [-3.1, 3.07, 18.28], [-4.65, 2.48, 19.18], [-4.65, 0.58, 19.18], [-4.68, 0.0, 20.97], [-4.68, 3.07, 20.97], [-6.2, 2.46, 21.92], [-6.25, 0.57, 21.83], [-3.13, 4.96, 23.53], [-3.07, 3.11, 23.49], [-4.52, 2.36, 24.42], [-4.62, 0.62, 24.18], [-0.0, 4.84, 7.79], [-0.0, 3.09, 7.59], [-1.55, 2.5, 8.36], [-1.55, 0.6, 8.42], [-1.55, 4.95, 10.26], [-1.55, 3.06, 10.23], [-3.1, 2.49, 11.11], [-3.1, 0.59, 11.12], [0.0, 4.96, 12.91], [0.0, 3.07, 12.91], [-1.55, 2.48, 13.8], [-1.55, 0.58, 13.8], [-1.55, 4.96, 15.6], [-1.55, 3.07, 15.6], [-3.1, 2.48, 16.49], [-3.1, 0.58, 16.49], [0.0, 4.96, 18.28], [0.0, 3.07, 18.28], [-1.55, 2.48, 19.18], [-1.55, 0.58, 19.18], [-1.51, 4.97, 20.97], [-1.51, 3.07, 20.96], [-3.11, 2.46, 21.75], [-3.06, 0.59, 21.75], [-0.0, 0.02, 23.91], [-0.02, 3.09, 23.76], [-1.63, 2.37, 24.22], [-1.72, 0.62, 24.67], [-6.21, 4.84, 7.79], [-6.2, 3.09, 7.59], [-7.75, 2.5, 8.36], [-7.76, 0.6, 8.42], [-7.76, 4.95, 10.26], [-7.76, 3.06, 10.23], [-0.0, 2.49, 11.11], [-0.0, 0.59, 11.12], [-6.2, 4.96, 12.91], [-6.2, 3.07, 12.91], [-7.75, 2.48, 13.8], [-7.75, 0.58, 13.8], [-7.75, 4.96, 15.6], [-7.75, 3.07, 15.6], [-9.3, 2.48, 16.49], [-9.3, 0.58, 16.49], [-6.2, 4.96, 18.28], [-6.2, 3.07, 18.28], [-7.75, 2.48, 19.18], [-7.75, 0.58, 19.18], [-7.78, 4.97, 21.0], [-7.76, 3.07, 21.0], [-9.29, 2.48, 21.88], [-0.02, 0.58, 22.0], [-6.18, 4.97, 23.66], [-6.19, 3.08, 23.79], [-7.76, 2.46, 24.6], [-7.65, 0.6, 24.63], [-3.51, 2.66, 42.84], [-4.38, 0.18, 42.84], [-4.98, 1.81, 42.43], [-2.9, 4.29, 42.43], [-1.88, 0.75, 41.87], [-1.36, 3.24, 41.87], [-2.76, 2.16, 41.08], [-0.47, 4.64, 41.08], [-4.39, 1.42, 40.66], [-3.49, 3.91, 40.66], [-1.17, 4.72, 39.35], [-2.06, 2.23, 39.35], [-2.78, 3.96, 38.98], [-5.1, 1.47, 38.98], [-4.21, 2.88, 38.24], [-3.68, 0.4, 38.24], [-0.45, 4.29, 37.49], [-2.79, 1.81, 37.49], [-2.07, 3.53, 37.15], [-1.17, 1.05, 37.15], [-3.49, 1.89, 35.78], [-4.39, 4.37, 35.78], [-5.11, 1.13, 35.43], [-2.78, 3.62, 35.43], [-1.88, 0.05, 34.69], [-1.35, 2.54, 34.69], [-2.77, 1.46, 33.95], [-0.46, 3.95, 33.95], [-4.39, 0.71, 33.6], [-3.49, 3.19, 33.6], [-1.17, 4.03, 32.24], [-2.07, 1.54, 32.24], [-2.79, 3.27, 31.89], [-5.1, 0.79, 31.89], [-4.21, 2.2, 31.17], [-3.68, 4.68, 31.15], [-0.44, 3.61, 30.42], [-2.8, 1.11, 30.41], [-2.04, 2.85, 30.07], [-1.18, 0.36, 30.02], [-3.51, 1.25, 28.75], [-4.4, 3.62, 28.74], [-5.06, 0.49, 28.27], [-2.76, 2.89, 28.4], [-1.94, 4.27, 27.52], [-1.46, 1.85, 27.42], [-2.75, 0.69, 26.44], [-0.4, 3.29, 27.05], [-4.33, 4.9, 26.68], [-3.73, 2.41, 26.13], [-8.16, 2.66, 42.84], [-9.03, 0.18, 42.84], [-0.33, 1.81, 42.43], [-7.56, 4.29, 42.43], [-6.53, 0.75, 41.87], [-6.01, 3.24, 41.87], [-7.41, 2.16, 41.08], [-5.13, 4.64, 41.08], [-9.04, 1.42, 40.66], [-8.15, 3.91, 40.66], [-5.82, 4.72, 39.35], [-6.72, 2.23, 39.35], [-7.44, 3.96, 38.98], [-0.45, 1.47, 38.98], [-8.86, 2.88, 38.24], [-8.33, 0.4, 38.24], [-5.1, 4.29, 37.49], [-7.44, 1.81, 37.49], [-6.72, 3.53, 37.15], [-5.82, 1.05, 37.15], [-8.15, 1.89, 35.78], [-9.05, 4.37, 35.78], [-0.46, 1.13, 35.43], [-7.43, 3.62, 35.43], [-6.54, 0.05, 34.69], [-6.0, 2.54, 34.69], [-7.43, 1.46, 33.95], [-5.11, 3.95, 33.95], [-9.05, 0.71, 33.6], [-8.15, 3.19, 33.6], [-5.82, 4.03, 32.24], [-6.72, 1.54, 32.24], [-7.44, 3.27, 31.89], [-0.45, 0.79, 31.89], [-8.86, 2.19, 31.16], [-8.33, 4.68, 31.14], [-5.11, 3.6, 30.41], [-7.44, 1.11, 30.37], [-6.71, 2.84, 30.02], [-5.82, 0.35, 30.01], [-8.18, 1.2, 28.68], [-9.05, 3.61, 28.74], [-0.5, 0.47, 28.29], [-7.41, 2.86, 28.3], [-6.56, 4.29, 27.48], [-6.05, 1.83, 27.44], [-7.53, 0.65, 26.61], [-5.03, 3.31, 27.02], [-9.13, 4.9, 26.65], [-8.23, 2.48, 26.39]], "largest_force_eV_per_A": 0.033}, "run_times": ["structure search with the learned potential PET-MAD and D3 (184 atoms): 496 s on 16 vCPUs (AMD EPYC).", "r²SCAN+rVV10 potentials and edges of a bulk crystal in our DFT code, 2 runs (4 to 10 atoms): 4 to 8 s each on 16 vCPUs (AMD EPYC).", "HSE06 band edges of a bulk crystal in our DFT code, 2 runs (4 to 10 atoms): 8 to 20 s each on 16 vCPUs (Intel Xeon).", "r²SCAN+rVV10 relaxation of a slab in our DFT code, 3 runs (84 to 184 atoms): 56 to 296 s each on 16 vCPUs (AMD EPYC).", "r²SCAN+rVV10 single point of a slab in our DFT code, 3 runs (84 to 184 atoms): 16 to 86 s each on 16 vCPUs (AMD EPYC, Intel Xeon)."]}